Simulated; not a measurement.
{"what": "One H atom of 25 eV hits a rearranged form of amorphous SiO₂ with F, along the normal, as an ion from a plasma would", "aimed_at": "a point 0.1 Å from the highest Si atom", "series": "Other records change one of the energy, the projectile, the angle, the aim and the surface.", "method": "Born–Oppenheimer dynamics on r²SCAN forces from plane-wave PAW DFT in VASP, at a cutoff of 400 eV, with the PAW files O_GW_new, Si_GW, H_GW and F_GW_new, the Γ point, Gaussian smearing of 0.08 eV and no dipole correction. Our script moved the atoms by velocity Verlet, with a varying time step. The slab was relaxed in r²SCAN, to forces of 0.12 eV/Å, and starts at rest, with no thermal or zero-point motion. The H arrives as a neutral atom with 25 eV far from the surface, and stands for an ion that has been neutralised on its way in. It starts spin-polarised, and the total spin is free to change. The atoms at the slab's back are on weak springs, with friction and a mass of at least 16 daltons, so that they take up the shock as a deep solid would. Atoms over 6.8 Å to the side of the first contact have a weaker friction, which takes up what would have spread sideways, unless the projectile has touched them or they're off their sites. Spin-polarised states are tried as atoms come loose. They're also tried every 70 steps while a bond is broken. If a trial's state is lower, and the atom or group that gains the moment is loose, that gets the difference back as motion, having been pulled back by too high a state. Otherwise the difference is lost. Whatever comes clear of the slab is taken out of the cell, and its energy is corrected for the rest of its way by calculating it and the slab apart. The run ends 60 fs after the last atom had 1 eV or was on its way out, or at a limit of time or steps. It goes on for up to 510 fs after the hardest collision while a halogen, or a projectile heavier than He, is driven in and most of the energy is potential, since it may then rebound. If a bond has changed, an atom other than H is over 2 Å from its place, or the slab has gained or lost an atom, it's then relaxed with its back held, which is a sudden quench.", "surface": "The slab was cut from a glass that the learned potential PET-MAD-S 1.6 quenched from the melt, and that r²SCAN+rVV10 relaxed to zero stress. Its lower part is held, and the cut bonds there are capped with H or OH. That potential chose which silanols to condense, and annealed the top, and r²SCAN+rVV10 then chose among several forms. F took the place of every silanol's OH, and one Si bears two. This is one patch of 1.5 nm² of one glass, whose sites differ from each other and from other patches'. It has strained small rings, and hollows about 5 Å deep. Its highest filled level lies at its back. All that, and any count in its name, describes the surface as it was first made. A further search with nothing added, on learned potentials and then in DFT, found a rearranged form, which is the start here. Its energy against the first, in eV a cell, is -1.61 in r²SCAN+rVV10, -1.81 in RPBE and -1.60 in rev-vdW-DF2. Back bonds broken: 3 Si–O. New ones: 3 Si–O. A real surface needn't have this form. For this impact it was repeated sideways, to 2 times the area. The cell is Si₅₈O₁₀₈F₁₂H₁₂, over 290 Å², and 10.7 Å thick. Here only 38 atoms count as its back, and the rest are free.", "known_errors": "This is one trajectory, and no yield or mean. The first collision changes smoothly with the aim and the energy, but what leaves and what damage stays can change wholly with a shift of a few tenths of an Å, as a real surface's vibrations would bring. The surface is undamaged, where one under a plasma is soon disordered. The electrons stay in their ground state, so an ion's neutralisation energy and any heating of the electrons are left out. Along the part of its path that lies no more than 1 Å outside the slab, Lindhard and Scharff's formula puts the projectile's loss to them at 0.9 eV (4% of its energy), which is only a rough guide for so slow an atom, and ignores the slab's gap, which should lessen it. The usual cells' sizes and frictions were tested with the learned potential NEP89 and a ZBL repulsion, on 780 impacts of Ar at 25 to 75 eV on 13 surfaces, against cells of about 800 to 1,500 atoms, which for the amorphous ones were wider but no deeper. The projectile's fate was the same in 97%, and the energy that it kept differed by a mean 0.4% of the impact's. Where either cell lost an atom off its top, both lost as many in about 70%. The counts of broken bonds differed by 28% of their mean. This sort of impact hasn't been checked against measurements.", "depths": "Depths count down from the host's top, which is the highest atom of its own elements in the slab at rest, outside any loose molecule, and are negative above that. Bonds are judged by distance.", "first_atoms_near_the_line_of_flight_in_r²SCAN": [{"atom": "F", "depth_Å": -0.84, "off_the_line_by_Å": 0.89, "bonded_to": "1 Si", "its_shortest_bond_Å": 1.57, "Bader_charge_e": -0.82}, {"atom": "Si", "depth_Å": 0.43, "off_the_line_by_Å": 0.1, "bonded_to": "3 O and 1 F", "its_shortest_bond_Å": 1.57, "Bader_charge_e": 3.24}, {"atom": "O", "depth_Å": 0.0, "off_the_line_by_Å": 1.64, "bonded_to": "2 Si", "its_shortest_bond_Å": 1.61, "Bader_charge_e": -1.61}, {"atom": "O", "depth_Å": 0.82, "off_the_line_by_Å": 1.48, "bonded_to": "2 Si", "its_shortest_bond_Å": 1.61, "Bader_charge_e": -1.61}], "outcome_in_r²SCAN": "The H is reflected, and keeps 22.79 eV (91.2% of its energy). Nothing else leaves within 71 fs. No bond is left broken or new.", "the_trajectory_in_r²SCAN": {"fs": 71, "steps": 100, "the_projectile's_greatest_depth_Å": -0.26, "its_closest_approaches_Å": {"F": 0.95, "O": 1.45, "Si": 0.78}, "what_came_clear": [{"what": "H", "through": "the top", "clear_after_fs": 10, "kinetic_energy_far_away_eV": 22.79, "degrees_from_the_normal": 62, "turned_by_degrees": 118, "cost_of_the_rest_of_its_way_when_taken_out_eV": 0.02}], "greatest_kinetic_energy_of_one_of_the_slab's_atoms_eV": {"O": {"in_the_trajectory": 0.45, "from_a_head-on_collision_of_two_free_atoms": 5.58}, "Si": {"in_the_trajectory": 1.69, "from_a_head-on_collision_of_two_free_atoms": 3.34}, "F": {"in_the_trajectory": 0.62, "from_a_head-on_collision_of_two_free_atoms": 4.78}}, "where_the_energy_is_at_the_end_eV": {"the_motion_of_all_that_left": 22.79, "the_motion_of_all_that_stayed": 0.76, "potential_energy": 1.45, "taken_up_by_friction": 0.01, "lost_in_changes_of_electronic_state": 0.0, "lost_by_the_total's_error": -0.03}, "some_steps": {"columns": ["fs", "the projectile's depth, Å", "its kinetic energy, eV", "its nearest atom, Å", "the slab's kinetic energy, eV", "the potential energy, eV"], "rows": [[0.1, -3.55, 25.01, "F 2.85", 0.0, -0.01], [1.0, -2.92, 24.97, "F 2.26", 0.0, 0.03], [2.0, -2.29, 24.66, "F 1.70", 0.0, 0.33], [2.9, -1.67, 23.34, "F 1.22", 0.0, 1.65], [3.8, -1.04, 20.39, "F 0.96", 0.03, 4.57], [4.9, -0.44, 11.4, "Si 0.89", 0.27, 13.3], [5.6, -0.27, 5.56, "Si 0.78", 0.88, 18.68], [6.4, -0.35, 16.53, "Si 1.06", 1.85, 6.55], [7.4, -0.64, 21.62, "O 1.64", 1.95, 1.4], [8.4, -0.94, 22.54, "O 2.03", 1.77, 0.65], [9.3, -1.23, 22.78, "O 2.52", 1.55, 0.63], [10.3, -1.53, 22.81, "O 3.06", 1.32, 0.83], [52.6, null, null, null, 0.64, 1.57]]}}, "the_hardest_collision": {"about": "The step with the greatest force on the projectile, before anything had left. Its potential energy counts from the slab at rest and the projectile far away, and is a single point in each method on r²SCAN's structures.", "fs": 5.6, "depth_Å": -0.27, "nearest_atom": "Si", "distance_Å": 0.78, "r²SCAN_force_eV_per_Å": 71.2, "the_projectile's_kinetic_energy_eV": 5.56, "potential_energy_eV": {"r²SCAN": 18.68, "r²SCAN+rVV10": 18.67, "PBEsol": 18.47, "RPBE": 18.85}, "the_methods'_spread": "0.38 eV, which is 2% of the impact's energy", "potential_energy_in_tests_eV": {"r²SCAN with a cutoff of 600 eV": 18.61}}, "starting_structure": {"about": "36 atoms at and beneath the first contact, relaxed in r²SCAN. All places are in Cartesian Å, with x and y from the aim, and z from the host's top. The line of flight crosses x = y = 0 at z = -0.43.", "cell": [[11.864, 12.041, 0.0], [-12.232, 12.041, 0.0], [0.0, 0.0, 24.7]], "r²SCAN_gap_on_these_k-points_eV": 6.52, "atoms": ["F 0.50 -0.74 0.84", "F -3.69 2.02 0.21", "O -1.56 0.50 0.00", "Si -0.09 -0.03 -0.43", "F 3.45 0.91 -0.51", "Si -2.84 1.12 -0.76", "O 0.88 1.19 -0.82", "O 2.52 3.25 -1.22", "O -3.81 -0.07 -1.27", "Si 2.33 1.65 -1.35", "F -3.66 -2.64 -1.39", "O -0.21 -1.11 -1.64", "O -2.27 1.99 -1.99", "O -3.66 4.17 -2.00", "Si -3.74 -1.34 -2.26", "Si 2.75 4.45 -2.29", "O 1.31 5.00 -2.78", "Si -2.58 3.32 -2.86", "O 2.48 1.29 -2.91", "Si -0.78 -1.40 -3.13", "O -1.18 4.07 -3.13", "O -5.10 -1.45 -3.13", "O -2.39 -1.25 -3.16", "O 4.81 0.17 -3.39", "O -0.34 -2.90 -3.55", "O 3.59 3.91 -3.60", "Si 0.00 5.01 -3.73", "Si 3.38 0.58 -4.04", "O -0.12 -0.36 -4.19", "O -3.24 2.88 -4.27", "O -4.75 0.74 -4.32", "Si -0.84 -4.14 -4.48", "O 2.50 -0.69 -4.56", "Si 1.06 -0.43 -5.29", "O 1.18 0.94 -6.14", "O 0.75 -1.59 -6.35"]}, "run_times": ["r²SCAN relaxation in VASP, 2 runs (190 atoms): 3,731 to 4,796 s each on 32 vCPUs (AMD EPYC, Intel Xeon).", "single points of a free atom or molecule in VASP, in several spin states (r²SCAN), 2 runs (1 atoms): 30 s each on 16 vCPUs (AMD EPYC).", "a leg of a r²SCAN trajectory in VASP, 5 runs (191 atoms): 1,340 to 7,910 s each on 32 vCPUs (AMD EPYC, Intel Xeon).", "single points in VASP (r²SCAN, r²SCAN+rVV10, PBEsol, RPBE), 2 runs (190 to 191 atoms): 1,234 to 1,447 s each on 32 vCPUs (AMD EPYC).", "single points of a free atom or molecule in VASP, in several spin states (r²SCAN, r²SCAN+rVV10, PBEsol, RPBE) (1 atoms): 65 s on 16 vCPUs (AMD EPYC).", "r²SCAN single point in VASP, with Bader's charges by critic2 (190 atoms): 680 s on 32 vCPUs (AMD EPYC).", "single point in VASP (r²SCAN), 2 runs (190 to 191 atoms): 687 to 1,906 s each on 32 vCPUs (AMD EPYC)."]}